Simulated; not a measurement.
{"step": "cyclo[CH(SiH2)CHCHCHCH]* → (Cp)* + SiH2*", "abbreviations": {"Cp": "cyclopentadienyl, C5H5"}, "face": "NiSi₂(111)", "method": "r²SCAN+rVV10 single points in two plane-wave PAW programs, our DFT code and VASP 6.6.1 (at 600 eV, mostly on its GW or hard potentials, with real-space projectors and from a rough start in RPBE), on a saddle and the minima on its two sides, as rev-vdW-DF2 made them from a learned potential's path. They share the slab of 108 atoms, the k-mesh and the smearing. Both values are without spin, so that they can be compared. rev-vdW-DF2 found no moment at the saddle, though r²SCAN may have a lower, magnetic state. The minima needn't be the lowest states of the reactants and products, and a star marks what is adsorbed. This tests the programs, and says nothing of the functional's own error.", "bonded": {"before": "Si to 1 Si", "top": "Si to 1 Si; C to 1 Si", "after": "Si to 1 Ni and 2 Si; C to 1 Si"}, "top_above_the_minimum_before_it_eV": {"our DFT code": 0.52, "VASP": 0.52, "difference": "0.000 eV, 0.0% of their mean size"}, "top_above_the_minimum_after_it_eV": {"our DFT code": 0.84, "VASP": 0.844, "difference": "0.004 eV, 0.5% of their mean size"}, "run_times": ["r²SCAN+rVV10 single point on a slab in our DFT code, with a search for lower electronic states, 3 runs (121 atoms): 181 to 201 s each on 16 vCPUs (AMD EPYC)."]}